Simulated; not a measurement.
{"series": "Co clusters on bare IrO₂(110)", "what_changes": "the number of atoms", "about": "These values are gathered from the members' own records, and the series may have further members that aren't given here. A pair of members is compared in the methods that have both. The methods disagree on it if two put it in opposite orders, each by more than any stated margin, and it's otherwise too close to tell if one is within that margin. Signs are counted likewise. A percentage is null where the mean size is within the margin. Agreement between methods doesn't show that they're right.", "quantities": [{"quantity": "heaped less flat, for the whole cluster (positive if flat is lower), in eV", "methods_and_checks": ["Slab DFT in our DFT code, on the lowest flat and heaped clusters that a search with learned potentials and DFT found. Each semilocal method relaxed those, and any hybrid's or VASP's values are single points. A positive binding is a gain. One that breaks or much stretches a bond of the slab counts as reacted, and is used only where no other was found, or where most clusters react. A cluster is heaped if an atom sits on top of others, or stands over 1.2 Å above one and clearly further from the slab, so an upright one counts. Any other is called flat, and can be tilted, puckered or even three-dimensional. Either may be a saddle. This method missed our own marks against measurements. In r²SCAN+rVV10, dimers' binding on metals had a median error of 47% (0.09 eV; always guessing the measured median gives 34%), too strong in 6 of 14, with the right sign in 10 of 11 changes over 0.1 eV. Lone atoms' binding, nearly all on metals, had a median error of 26% (0.53 eV; always guessing the measured median gives 15%), too strong in 21 of 26, with the right sign in 48 of 62 changes over 0.1 eV. Whether the flat cluster of six is the lower gave the observed wetting in 50 of 59 pairs, and wrongly said 'wets' in 9 and 'does not wet' in 0, while guessing that metals alone are wetted gets 50. No nitride, silica or passivated face was among these. The search can miss a form's lowest cluster, and the slab, its mesh or a sheet's cell can be too small. A search of twice the effort from another seed, on 25 random pairs whose surface mostly stays intact, ended over 0.1 eV lower for 8 of 129 structures and as much higher for 1 (by at most 1.2 eV, or 11% of that one's binding against free atoms). It found 6 forms that the first hadn't, and missed 3. With a denser mesh (and a metal one layer thicker) or a wider sheet, the binding per atom of 12 clusters of four against free atoms moved by at most 0.09 eV (2%). Heaped less flat moved by at most 0.11 eV (10% of its mean size), but for one case whose new search missed the lowest heap, by 2.0 eV."], "members": [{"member": "2 atoms", "note": "Its own record lists doubts.", "r²SCAN+rVV10": 2.8, "RPBE": 1.87}, {"member": "4 atoms", "note": "Its own record lists doubts.", "r²SCAN+rVV10": 1.16, "RPBE": 0.65}, {"member": "5 atoms", "note": "Its own record lists doubts.", "r²SCAN+rVV10": 0.19, "RPBE": -0.63}, {"member": "6 atoms", "note": "Its own record lists doubts.", "r²SCAN+rVV10": 0.38, "RPBE": -0.06}], "agreement": {"margin": 0.05, "RPBE against r²SCAN+rVV10": {"on_each_member's_sign": {"agree": 2, "disagree": 2}, "on_each_pair's_order": {"agree": 6, "disagree": 0}, "mean_difference": -0.675, "mean_absolute_difference_as_percent_of_the_mean_size": 59.6, "mean_absolute_difference_in_changes_between_members_as_percent_of_their_mean_size": 20.7}}}, {"quantity": "binding of the last atom, against a lone adatom, in eV", "methods_and_checks": ["Slab DFT in our DFT code, on the lowest flat and heaped clusters that a search with learned potentials and DFT found. Each semilocal method relaxed those, and any hybrid's or VASP's values are single points. A positive binding is a gain. One that breaks or much stretches a bond of the slab counts as reacted, and is used only where no other was found, or where most clusters react. A cluster is heaped if an atom sits on top of others, or stands over 1.2 Å above one and clearly further from the slab, so an upright one counts. Any other is called flat, and can be tilted, puckered or even three-dimensional. Either may be a saddle. This method missed our own marks against measurements. In r²SCAN+rVV10, dimers' binding on metals had a median error of 47% (0.09 eV; always guessing the measured median gives 34%), too strong in 6 of 14, with the right sign in 10 of 11 changes over 0.1 eV. Lone atoms' binding, nearly all on metals, had a median error of 26% (0.53 eV; always guessing the measured median gives 15%), too strong in 21 of 26, with the right sign in 48 of 62 changes over 0.1 eV. Whether the flat cluster of six is the lower gave the observed wetting in 50 of 59 pairs, and wrongly said 'wets' in 9 and 'does not wet' in 0, while guessing that metals alone are wetted gets 50. No nitride, silica or passivated face was among these. The search can miss a form's lowest cluster, and the slab, its mesh or a sheet's cell can be too small. A search of twice the effort from another seed, on 25 random pairs whose surface mostly stays intact, ended over 0.1 eV lower for 8 of 129 structures and as much higher for 1 (by at most 1.2 eV, or 11% of that one's binding against free atoms). It found 6 forms that the first hadn't, and missed 3. With a denser mesh (and a metal one layer thicker) or a wider sheet, the binding per atom of 12 clusters of four against free atoms moved by at most 0.09 eV (2%). Heaped less flat moved by at most 0.11 eV (10% of its mean size), but for one case whose new search missed the lowest heap, by 2.0 eV."], "members": [{"member": "2 atoms", "note": "Its own record lists doubts.", "r²SCAN+rVV10": 0.62, "RPBE": 0.43}, {"member": "3 atoms", "note": "Its own record lists doubts.", "r²SCAN+rVV10": 0.54, "RPBE": 0.82}, {"member": "4 atoms", "note": "Its own record lists doubts.", "r²SCAN+rVV10": 0.72, "RPBE": 0.84}, {"member": "5 atoms", "note": "Its own record lists doubts.", "r²SCAN+rVV10": 0.34, "RPBE": 0.62}, {"member": "6 atoms", "note": "Its own record lists doubts.", "r²SCAN+rVV10": 0.27, "RPBE": 0.07}], "agreement": {"margin": 0.05, "RPBE against r²SCAN+rVV10": {"on_each_member's_sign": {"agree": 5, "disagree": 0}, "on_each_pair's_order": {"agree": 7, "disagree": 2, "too_close_to_tell": 1}, "mean_difference": 0.058, "mean_absolute_difference_as_percent_of_the_mean_size": 43.0, "mean_absolute_difference_in_changes_between_members_as_percent_of_their_mean_size": 121.2}}}, {"quantity": "energy per atom over the bulk metal, in eV", "methods_and_checks": ["Slab DFT in our DFT code, on the lowest flat and heaped clusters that a search with learned potentials and DFT found. Each semilocal method relaxed those, and any hybrid's or VASP's values are single points. A positive binding is a gain. One that breaks or much stretches a bond of the slab counts as reacted, and is used only where no other was found, or where most clusters react. A cluster is heaped if an atom sits on top of others, or stands over 1.2 Å above one and clearly further from the slab, so an upright one counts. Any other is called flat, and can be tilted, puckered or even three-dimensional. Either may be a saddle. This method missed our own marks against measurements. In r²SCAN+rVV10, dimers' binding on metals had a median error of 47% (0.09 eV; always guessing the measured median gives 34%), too strong in 6 of 14, with the right sign in 10 of 11 changes over 0.1 eV. Lone atoms' binding, nearly all on metals, had a median error of 26% (0.53 eV; always guessing the measured median gives 15%), too strong in 21 of 26, with the right sign in 48 of 62 changes over 0.1 eV. Whether the flat cluster of six is the lower gave the observed wetting in 50 of 59 pairs, and wrongly said 'wets' in 9 and 'does not wet' in 0, while guessing that metals alone are wetted gets 50. No nitride, silica or passivated face was among these. The search can miss a form's lowest cluster, and the slab, its mesh or a sheet's cell can be too small. A search of twice the effort from another seed, on 25 random pairs whose surface mostly stays intact, ended over 0.1 eV lower for 8 of 129 structures and as much higher for 1 (by at most 1.2 eV, or 11% of that one's binding against free atoms). It found 6 forms that the first hadn't, and missed 3. With a denser mesh (and a metal one layer thicker) or a wider sheet, the binding per atom of 12 clusters of four against free atoms moved by at most 0.09 eV (2%). Heaped less flat moved by at most 0.11 eV (10% of its mean size), but for one case whose new search missed the lowest heap, by 2.0 eV."], "members": [{"member": "2 atoms", "note": "Its own record lists doubts.", "r²SCAN+rVV10": 0.56, "RPBE": 1.03}, {"member": "3 atoms", "note": "Its own record lists doubts.", "r²SCAN+rVV10": 0.48, "RPBE": 0.83}, {"member": "4 atoms", "note": "Its own record lists doubts.", "r²SCAN+rVV10": 0.4, "RPBE": 0.72}, {"member": "5 atoms", "note": "Its own record lists doubts.", "r²SCAN+rVV10": 0.42, "RPBE": 0.7}, {"member": "6 atoms", "note": "Its own record lists doubts.", "r²SCAN+rVV10": 0.45, "RPBE": 0.78}], "agreement": {"margin": 0.04, "RPBE against r²SCAN+rVV10": {"on_each_member's_sign": {"agree": 5, "disagree": 0}, "on_each_pair's_order": {"agree": 7, "disagree": 0, "too_close_to_tell": 3}, "mean_difference": 0.35, "mean_absolute_difference_as_percent_of_the_mean_size": 75.8, "mean_absolute_difference_in_changes_between_members_as_percent_of_their_mean_size": 107.9}}}]}